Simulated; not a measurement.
{"material": "amorphous As₁₃Sb₁₀Se₇₇", "family": "chalcogenide glasses", "design": {"Ge": 0, "As": 13, "Sb": 10, "Si": 0, "Ga": 0, "chalcogens": {"Se": 100}}, "nominal_atomic_percent": {"As": 13, "Sb": 10, "Se": 77.0}, "method": "One small cell of this glass. Two learned potentials were used, both NEPs fitted to r²SCAN-D3. The second is the first, fitted further with 1,739 structures of Sb with S, Se or Te. The second quenched this cell from the melt, at the density of its own larger glasses. The first's quench, which is also among the runs, only gave the glass's own record its density. r²SCAN-D3 in the DFT code relaxed the atoms without spin, with the volume held, and HSE06 was run on the result. A gap lies between a cell's highest filled and lowest empty levels at Γ. The gap without tail states leaves about four orbitals per hundred atoms out of each band. The formation energy is from the elements' crystals, with no correction. The quench is many orders of magnitude faster than any real melt's, and the glass has no hydrogen or pores, so a deposited film may be denser or lighter. This composition may crystallise or unmix when it is really melted. The potentials' structures are approximate, which can leave the gaps a little too narrow, and the second's haven't been compared with measurements. No glass with Sb and without Ge was compared with measurements.", "check_against_measurements": "None of these values has been checked against measurements.", "atoms_in_the_cell": {"As": 10, "Sb": 8, "Se": 61}, "shows_crystalline_order": false, "formation_energy_ev_per_atom": -0.012, "r2scan_gap_ev": null, "r2scan_gap_without_tail_states_ev": 1.537, "hse06_gap_ev": null, "hse06_gap_without_tail_states_ev": 2.04, "relaxation": {"converged": true, "largest_force_left_ev_per_angstrom": 0.029}, "structure_from_the_learned_potential": {"cubic_cell_side_angstrom": 13.46, "positions_angstrom": {"As": [[0.718, 8.116, 11.383], [8.924, 4.756, 10.714], [12.656, 11.257, 10.755], [2.271, 6.549, 10.162], [7.242, 3.266, 3.181], [9.282, 8.65, 8.583], [11.364, 0.401, 12.769], [1.962, 1.3, 0.381], [9.435, 1.151, 5.554], [1.541, 9.932, 4.624]], "Sb": [[7.577, 12.1, 2.41], [5.619, 5.85, 5.367], [12.317, 8.917, 2.156], [12.714, 2.137, 2.528], [8.966, 11.109, 11.6], [5.599, 1.159, 0.52], [5.706, 3.394, 10.201], [6.145, 7.563, 10.2]], "Se": [[5.158, 11.125, 2.185], [2.206, 12.279, 4.567], [10.407, 10.703, 7.781], [8.619, 7.754, 6.398], [7.128, 9.601, 8.885], [1.283, 9.841, 2.244], [7.443, 6.555, 1.517], [3.988, 12.499, 6.034], [13.018, 1.329, 9.827], [9.855, 12.301, 9.389], [12.784, 6.374, 2.663], [3.713, 2.755, 13.151], [8.764, 7.084, 11.211], [12.119, 13.268, 1.511], [7.253, 3.878, 12.233], [9.158, 1.74, 3.217], [11.012, 2.79, 12.913], [3.993, 5.178, 7.331], [12.544, 12.952, 6.539], [12.539, 6.347, 11.566], [2.717, 6.584, 2.933], [10.642, 5.419, 2.668], [3.785, 8.957, 4.875], [10.999, 12.944, 4.76], [11.274, 10.22, 12.408], [7.746, 11.188, 4.847], [2.899, 1.939, 8.555], [1.832, 1.834, 2.679], [0.109, 1.549, 6.066], [2.336, 12.996, 10.916], [4.168, 4.8, 3.471], [4.163, 11.837, 9.993], [2.81, 3.273, 6.608], [3.787, 8.566, 13.117], [8.775, 9.936, 1.503], [5.865, 9.126, 12.289], [11.967, 3.137, 6.747], [10.461, 6.403, 6.019], [11.187, 2.377, 8.824], [5.463, 1.643, 3.1], [12.208, 5.786, 9.32], [1.153, 11.422, 12.225], [3.894, 12.661, 0.857], [6.69, 1.08, 9.399], [7.113, 3.747, 5.531], [3.621, 8.189, 9.169], [5.979, 12.978, 10.997], [13.213, 3.287, 0.2], [4.496, 10.296, 6.683], [0.813, 6.174, 8.244], [13.319, 9.298, 9.486], [12.216, 7.995, 6.069], [7.667, 8.401, 2.933], [7.538, 4.574, 8.748], [9.625, 6.301, 0.712], [1.981, 5.786, 0.83], [1.266, 2.942, 9.955], [9.01, 13.403, 12.86], [11.496, 9.615, 4.567], [3.922, 6.199, 13.042], [7.45, 13.198, 5.999]]}}, "structure_relaxed_by_dft": {"cubic_cell_side_angstrom": 13.46, "positions_angstrom": {"As": [[1.011, 8.051, 11.442], [8.997, 5.004, 11.058], [12.923, 11.255, 10.606], [2.387, 6.56, 9.992], [7.293, 3.142, 3.245], [9.183, 8.244, 8.491], [11.549, 0.161, 12.876], [2.006, 1.277, 0.512], [9.091, 0.936, 5.917], [1.327, 9.862, 4.465]], "Sb": [[7.209, 12.181, 2.435], [5.541, 5.882, 5.301], [11.985, 8.464, 2.151], [12.766, 1.964, 2.736], [9.123, 11.09, 11.61], [5.688, 1.421, 0.559], [5.879, 3.67, 10.035], [6.105, 7.568, 10.312]], "Se": [[4.723, 11.416, 2.298], [1.553, 12.16, 3.801], [10.611, 10.268, 8.324], [8.895, 7.518, 6.169], [7.062, 9.309, 8.63], [0.984, 9.323, 2.12], [7.637, 6.645, 1.558], [3.087, 12.86, 5.495], [12.967, 1.411, 9.65], [9.559, 12.135, 9.277], [12.692, 6.049, 2.807], [3.709, 2.776, 13.085], [8.836, 7.314, 11.446], [12.315, 13.092, 1.658], [7.055, 4.168, 12.312], [9.111, 1.571, 3.566], [11.189, 2.554, 12.979], [3.904, 5.303, 7.267], [12.278, 12.769, 6.779], [12.798, 6.255, 11.587], [2.637, 6.644, 3.1], [10.616, 4.924, 2.705], [3.696, 9.339, 4.858], [10.618, 12.667, 5.177], [11.536, 10.321, 12.337], [7.412, 11.21, 4.828], [3.009, 2.079, 8.637], [1.952, 1.962, 2.802], [0.07, 1.254, 6.195], [2.425, 12.894, 10.376], [4.092, 4.759, 3.483], [4.47, 11.856, 9.902], [3.01, 3.19, 6.581], [3.734, 8.985, 12.824], [8.773, 10.277, 1.517], [6.011, 9.19, 12.401], [11.946, 2.923, 6.433], [10.855, 6.293, 6.152], [11.275, 2.651, 8.759], [5.365, 1.654, 3.148], [12.121, 6.286, 9.365], [1.257, 11.81, 12.146], [4.12, 12.711, 0.412], [6.976, 1.345, 9.406], [7.129, 3.815, 5.535], [3.788, 8.236, 9.0], [6.121, 13.22, 10.921], [13.282, 3.128, 0.411], [3.307, 10.814, 6.652], [0.752, 6.056, 8.205], [0.385, 9.331, 9.565], [12.512, 8.063, 5.98], [8.367, 8.38, 2.918], [7.908, 4.761, 8.827], [9.682, 5.845, 0.692], [2.077, 6.039, 0.896], [1.317, 2.886, 10.062], [9.151, 13.386, 12.889], [11.422, 9.478, 4.5], [3.987, 6.618, 13.184], [7.029, 13.108, 6.127]]}}, "notes_on_the_results": {"why_null": "Values of r2scan_gap_ev and hse06_gap_ev that aren't known to be sound are left out."}, "run_times": ["the first learned potential's quench at 0.5 K/ps in LAMMPS, 4 melts to a run, 4 runs (400 atoms): 5,367 to 6,836 s each on 4 vCPUs (AMD EPYC).", "the second learned potential's quench at 0.5 K/ps in LAMMPS, 16 melts to a run: 6,352 s on 16 vCPUs (AMD EPYC).", "the second learned potential's quench of small cells in LAMMPS, 6 cells to a run: 90 s on 8 vCPUs (Intel Xeon).", "r²SCAN-D3 relaxation of the atoms in the DFT code, 6 cells to a run: 436 s on 16 vCPUs (AMD EPYC).", "HSE06 single point, 6 cells to a run: 143 s on 16 vCPUs (AMD EPYC).", "r²SCAN-D3 single point, 6 cells to a run: 176 s on 16 vCPUs (Intel Xeon)."]}